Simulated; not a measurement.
{"material": "I4₁md TaP(103) on C2/m Al₂O₃(100)", "family": "metals on semiconductors and insulators", "design": {"substrate": "Al2O3 C2/m", "film": "TaP", "fit": 1}, "method": "One abrupt interface between two stoichiometric slabs in vacuum, at 0 K, with the film strained to the substrate. Indices are on the axes of each space group's standard setting. Each crystal was relaxed beforehand in r²SCAN+rVV10 in VASP. The learned potential PET-MAD ranked its faces and endings, and with D3 chose the arrangement, and but for magnetic metals and some other magnets set the film's thinning and inner displacements and each slab's far face, which DFT holds as they are. r²SCAN+rVV10 in our DFT code (PAW, 480 eV, dipole correction) relaxed up to 6 Å on each side of the interface, and the same atoms of each slab alone, for up to three pairs of endings. The values are those of the pair with the highest work of separation less the cost of its two cuts, which is the potential's less what the bare slabs gain in DFT. Band edges are those of the unstrained bulk crystals in HSE06, plus any spin–orbit shift from r²SCAN in VASP, lined up by the atoms' potentials in each slab's middle, and followed to the interface along any field there.", "check_against_measurements": {"summary": "The barriers were compared with published measurements on 249 pairs, whatever face was measured and with a pair's two barriers related by its measured gap, and were 0.45 eV off for electrons and 0.53 for holes (root mean square), with the largest misses on wide gaps. Their differences between two substrates under one metal beat predicting none, though for electrons only narrowly without the gaps of over 5 eV, but those between two metals on one substrate didn't: they were 0.44 eV off against 0.38, though 70% of those measured at 0.2 eV or more had the right sign. The works were compared with those of 62 pairs, mostly from liquid drops on ceramics or glass and then raised by 28% (the median by which the solid metals' calculated surface energies exceed their liquids' measured surface tensions), and were 0.76 J/m² too high on average, most of all on nitrides, SiC and diamond, and their differences were worse than predicting none (1.04 against 0.54 J/m²). The dipole is unchecked. Where two metals' barriers were calculated to differ by 0.65 eV or more, the measured difference was typically a third of that, so a ranking of metals is the calculation's, and may not hold in real contacts. The 25 electron barriers that were calculated at 0.6 eV or less, with 1.5 eV or more for holes, were 0.5 eV too low on average. About a fifth of the library was added after this comparison: most of its magnets, ordered alloys and semimetals, every crystal of over 24 atoms, and those with Pr, Nd or a noble gas. Eleven electron barriers with those metals, seven of them Cr's, were then 0.77 eV off, or 0.43 without Cr on BN, which was 2.2 eV too low. Three more were stopped unfinished.", "properties": {"electron barrier": {"bar": "missed, with an error in a change of substrate of 0.63 eV, against a bar of 0.40 and 1.31 for predicting no change", "least_change_taken_as_resolved": "0.65 eV"}, "hole barrier": {"bar": "missed, with an error in a change of substrate of 0.80 eV, against a bar of 0.40 and 1.71 for predicting no change", "least_change_taken_as_resolved": "0.8 eV"}}, "failed": {"a barrier's change between two metals on one substrate": "an error of 0.44 eV, against a bar of 0.40 and 0.38 for predicting no change", "work of separation": "an error in a change of 1.04 J/m², against a bar of 0.45 and 0.54 for predicting no change"}}, "known_limit": "Against measurements of liquid metals on crystals with a gap, this method's works of separation did worse than predicting no change. They are those of ideal, clean faces, and can be many times the measured ones, above all on diamond, SiC and nitrides. Our DFT code often warns that a k-mesh, which is shifted off Γ, lacks the crystal's symmetry. For 107 bulk crystals with that warning, the HSE06 gaps were within 0.1 eV of VASP's. Its effect on the slabs is untested.", "warnings": ["Nothing tests how far the two crystals would react in time, or whether this interface could be grown. Other faces, endings or oxygen contents can give very different values."], "caution": "Some of these results are doubtful; see the notes after them.", "substrate": {"formula": "Al2O3", "space_group": "C2/m", "lattice_lengths_A": [11.754, 2.903, 5.61], "face": "(100)", "cells_in_the_ending": 1, "outer_planes_before_relaxing": "AlO₂, Al at 0.9 Å, O₂ at 2.0 Å", "on_the_relaxed_bare_face": "each element's outermost atom lies at a depth of 0.0 Å for O and 0.3 Å for Al", "hse06_gap_eV": 6.64, "r2scan_rvv10_gap_without_spin_orbit_coupling_eV": 5.57, "spin_orbit_coupling_included": false, "bare_ionisation_energy_eV": 7.94, "bare_electron_affinity_eV": 1.3}, "film": {"formula": "TaP", "space_group": "I4_1md", "lattice_lengths_A": [3.318, 3.318, 11.35], "face": "(103)", "cells_in_the_ending": 1, "outer_planes_before_relaxing": "P, TaP at 0.6 Å, Ta at 1.2 Å, P at 2.5 Å", "on_the_relaxed_bare_face": "each element's outermost atom lies at a depth of 0.0 Å for P and 0.7 Å for Ta", "note": "The lattice lengths are the unstrained crystal's, and the bare levels the strained film's.", "bare_work_function_eV": 5.01}, "fit": "3 cells of TaP(103) on 5 of Al₂O₃(100), with [3-1-1] along [02-1], in 81.4 Å² and 260 atoms; the film is strained by +4.9% and +3.3% in the plane and −2.2% along its normal", "values": {"electron_barrier_eV": 3.43, "hole_barrier_eV": 3.21, "work_of_separation_J_per_m2": 0.38, "shortest_distance_across_A": 2.95, "interface_dipole_eV": 0.28}, "standard_errors": {}, "definitions": {"electron_barrier_eV": "The substrate's conduction edge less the Fermi level.", "hole_barrier_eV": "The Fermi level less the substrate's valence edge.", "work_of_separation_J_per_m2": "The energy to part the interface into two relaxed slabs, with the film still strained.", "shortest_distance_across_A": "The shortest distance between an atom of the substrate and one of the film.", "interface_dipole_eV": "How far joining raises the film's levels against the substrate's, from where a common vacuum level puts them."}, "search": ["the learned potential PET-MAD, with D3's dispersion, relaxed 32 placings, and has a work of separation of 0.37 J/m² for this one", "Al₂O₃ ends, before relaxing and in one cell of its face, in AlO₂, Al at 0.9 Å, O₂ at 2.0 Å", "TaP ends, before relaxing and in one cell of its face, in P, TaP at 0.6 Å, Ta at 1.2 Å, P at 2.5 Å"], "other_endings": [], "bonding": "shortest distance across 2.95 Å (P–Al, the film's atom first); contacts within 1.17 times their covalent radii and 0.7 Å of both atoms' shortest: none", "structure": {"cell_A": [[-5.806, 5.61, 0.0], [-8.709, -5.61, 0.0], [0.0, 0.0, 48.0]], "symbols": "O O Al Al O O Al Al O O O O Al Al O O Al Al O O O O Al Al O O Al Al O O O O Al Al O O Al Al O O O O Al Al O O Al Al O O O O Al Al O O Al Al O O O O Al Al O O Al Al O O O O Al Al O O Al Al O O O O Al Al O O Al Al O O O O Al Al O O Al Al O O O O Al Al O O Al Al O O O O Al Al O O Al Al O O O O Al Al O O Al Al O O O O Al Al O O Al Al O O O O Al Al O O Al Al O O O O Al Al O O Al Al O O O O Al Al O O Al Al O O O O Al Al O O Al Al O O O O Al Al O O Al Al O O O O Al Al O O Al Al O O Ta Ta P P Ta Ta P P Ta Ta P P Ta Ta P P Ta Ta P P Ta Ta P P Ta Ta P P Ta Ta P P Ta Ta P P Ta Ta P P Ta Ta P P Ta Ta P P Ta Ta P P Ta Ta P P Ta Ta P P", "substrate_atoms": 200, "positions_from_the_learned_potential_A": [[-10.16, 1.14, 6.95], [-4.35, -1.3, 6.98], [-5.81, -0.08, 7.21], [-10.16, 2.72, 7.79], [-5.81, -2.91, 8.81], [-5.8, -0.05, 9.03], [-4.35, -0.09, 10.0], [-5.8, -2.81, 10.69], [-4.35, -1.64, 10.78], [-10.16, 1.45, 10.89], [-5.81, -2.97, 12.63], [-8.71, 0.11, 12.76], [-10.16, 1.28, 12.8], [-5.81, -1.45, 13.57], [-4.35, -1.5, 14.55], [-10.16, 1.41, 14.66], [-11.61, 1.36, 15.64], [-4.35, -1.37, 16.41], [-5.81, -0.2, 16.45], [-8.71, 2.88, 16.58], [-4.35, -1.55, 18.34], [-10.16, 1.53, 18.46], [-5.81, -2.9, 18.51], [-4.35, -0.02, 19.27], [-5.81, -0.07, 20.26], [-5.81, -2.78, 20.36], [-10.16, 2.78, 21.35], [-11.61, 0.05, 22.11], [-10.16, 1.23, 22.16], [-4.35, -1.3, 22.28], [-5.81, -0.13, 24.04], [-8.71, 2.97, 24.13], [-4.35, -1.47, 24.21], [-11.61, 1.42, 24.94], [-10.15, 1.38, 25.91], [-4.34, -1.39, 26.11], [-2.9, -1.4, 27.12], [-10.15, 1.41, 27.72], [-8.69, 2.64, 28.02], [-8.7, 0.19, 27.95], [-7.26, 1.14, 6.95], [-7.26, 4.31, 6.98], [-2.9, -0.08, 7.21], [-7.26, 2.72, 7.79], [-8.71, 2.7, 8.81], [-2.9, -0.05, 9.03], [-1.45, -0.09, 10.0], [-8.71, 2.8, 10.69], [-7.26, 3.97, 10.78], [-7.26, 1.45, 10.89], [-8.71, 2.64, 12.63], [-5.81, 0.11, 12.76], [-7.26, 1.28, 12.8], [-2.9, -1.45, 13.57], [-7.26, 4.11, 14.55], [-7.26, 1.41, 14.66], [-8.71, 1.36, 15.64], [-7.26, 4.23, 16.41], [-2.9, -0.2, 16.45], [-5.81, 2.88, 16.58], [-7.26, 4.06, 18.34], [-7.26, 1.53, 18.46], [-8.71, 2.71, 18.51], [-1.45, -0.02, 19.27], [-2.9, -0.07, 20.26], [-8.71, 2.83, 20.36], [-7.26, 2.78, 21.35], [-8.71, 0.05, 22.11], [-7.26, 1.23, 22.16], [-7.26, 4.31, 22.28], [-2.91, -0.13, 24.03], [-5.8, 2.98, 24.15], [-7.26, 4.14, 24.21], [-8.7, 1.41, 24.93], [-7.26, 1.39, 25.91], [-7.27, 4.21, 26.1], [-5.81, 4.2, 27.08], [-7.24, 1.38, 27.73], [-5.8, 2.64, 27.94], [-5.79, 0.18, 27.94], [-4.35, 1.14, 6.95], [-13.06, -1.3, 6.98], [-5.81, 5.53, 7.21], [-4.35, 2.72, 7.79], [-5.81, 2.7, 8.81], [-5.8, 5.56, 9.03], [-13.06, -0.09, 10.0], [-5.8, 2.8, 10.69], [-4.35, 3.97, 10.78], [-4.35, 1.45, 10.89], [-5.81, 2.64, 12.63], [-2.9, 0.11, 12.76], [-4.35, 1.28, 12.8], [-5.81, 4.16, 13.57], [-4.35, 4.11, 14.55], [-4.35, 1.41, 14.66], [-5.81, 1.36, 15.64], [-13.06, -1.37, 16.41], [-5.81, 5.41, 16.45], [-11.61, -2.73, 16.58], [-4.35, 4.06, 18.34], [-4.35, 1.53, 18.46], [-5.81, 2.71, 18.51], [-13.06, -0.02, 19.27], [-5.81, 5.54, 20.26], [-5.81, 2.83, 20.36], [-4.35, 2.78, 21.35], [-5.81, 0.05, 22.11], [-4.35, 1.23, 22.16], [-13.06, -1.3, 22.28], [-5.8, 5.48, 24.04], [-11.61, -2.63, 24.14], [-4.35, 4.15, 24.22], [-5.81, 1.42, 24.93], [-4.36, 1.39, 25.89], [-13.05, -1.37, 26.12], [-11.61, -1.38, 27.14], [-4.35, 1.42, 27.71], [-2.9, 2.63, 27.92], [-2.91, 0.19, 27.92], [-1.45, 1.14, 6.95], [-10.16, -1.3, 6.98], [-11.61, -0.08, 7.21], [-10.16, -2.89, 7.79], [-2.9, 2.7, 8.81], [-11.61, -0.05, 9.03], [-10.16, -0.09, 10.0], [-2.9, 2.8, 10.69], [-10.16, -1.64, 10.78], [-10.16, -4.16, 10.89], [-2.9, 2.64, 12.63], [-8.71, -5.5, 12.76], [-1.45, 1.28, 12.8], [-11.61, -1.45, 13.57], [-10.16, -1.5, 14.55], [-10.16, -4.2, 14.66], [-2.9, 1.36, 15.64], [-10.16, -1.37, 16.41], [-11.61, -0.2, 16.45], [-8.71, -2.73, 16.58], [-10.16, -1.55, 18.34], [-10.16, -4.08, 18.46], [-2.9, 2.71, 18.51], [-10.16, -0.02, 19.27], [-11.61, -0.07, 20.26], [-11.61, -2.78, 20.36], [-10.16, -2.83, 21.35], [-2.9, 0.05, 22.11], [-1.45, 1.23, 22.16], [-10.16, -1.3, 22.28], [-11.61, -0.12, 24.04], [-8.71, -2.64, 24.16], [-10.16, -1.47, 24.22], [-2.91, 1.42, 24.91], [-1.46, 1.38, 25.88], [-10.17, -1.35, 26.11], [-8.71, -1.38, 27.1], [-1.46, 1.41, 27.68], [-8.73, -2.98, 27.88], [-8.73, -5.45, 27.91], [-7.26, -4.47, 6.95], [-7.26, -1.3, 6.98], [-8.71, -0.08, 7.21], [-7.26, -2.89, 7.79], [-8.71, -2.91, 8.81], [-8.71, -0.05, 9.03], [-7.26, -0.09, 10.0], [-8.71, -2.81, 10.69], [-7.26, -1.64, 10.78], [-7.26, -4.16, 10.89], [-8.71, -2.97, 12.63], [-11.61, 0.11, 12.76], [-7.26, -4.33, 12.8], [-8.71, -1.45, 13.57], [-7.26, -1.5, 14.55], [-7.26, -4.2, 14.66], [-8.71, -4.25, 15.64], [-7.26, -1.37, 16.41], [-8.71, -0.2, 16.45], [-5.81, -2.73, 16.58], [-7.26, -1.55, 18.34], [-7.26, -4.08, 18.46], [-8.71, -2.9, 18.51], [-7.26, -0.02, 19.27], [-8.71, -0.07, 20.26], [-8.71, -2.78, 20.36], [-7.26, -2.83, 21.35], [-8.71, -5.56, 22.11], [-7.26, -4.38, 22.16], [-7.26, -1.3, 22.28], [-8.71, -0.12, 24.04], [-5.81, -2.64, 24.16], [-7.26, -1.47, 24.21], [-8.69, -4.2, 24.94], [-7.25, -4.25, 25.92], [-7.26, -1.36, 26.1], [-5.8, -1.39, 27.08], [-7.28, -4.2, 27.77], [-5.81, -2.98, 27.87], [-11.59, 0.18, 28.05], [-8.24, -3.97, 40.94], [-12.12, -1.29, 40.65], [-10.73, -3.32, 41.05], [-5.84, 4.87, 40.44], [-9.43, -2.18, 39.02], [-13.39, 0.63, 38.45], [-11.91, -1.56, 38.31], [-1.35, 1.24, 37.8], [-4.88, 3.46, 36.52], [-8.82, -3.11, 35.97], [-13.17, 0.35, 35.92], [-11.3, -2.5, 35.36], [-6.13, 5.36, 34.1], [-4.26, 2.52, 33.51], [-8.61, -3.36, 33.49], [-12.54, -0.6, 32.97], [-10.29, -3.97, 31.66], [-5.56, 4.46, 31.25], [-4.07, 2.27, 31.02], [-7.92, -4.37, 30.59], [-5.34, -2.1, 40.94], [-9.22, 0.58, 40.65], [-7.83, -1.45, 41.05], [-11.65, 1.13, 40.44], [-6.53, -0.31, 39.02], [-10.48, 2.5, 38.45], [-9.01, 0.31, 38.31], [-7.15, -2.5, 37.8], [-10.69, -0.28, 36.52], [-5.91, -1.24, 35.97], [-10.27, 2.22, 35.92], [-8.39, -0.63, 35.36], [-11.93, 1.61, 34.1], [-10.06, -1.22, 33.5], [-5.72, -1.49, 33.48], [-9.65, 1.28, 32.94], [-7.39, -2.08, 31.65], [-11.35, 0.68, 31.22], [-9.87, -1.49, 31.01], [-5.05, -2.53, 30.62], [-2.43, -0.23, 40.94], [-6.32, 2.45, 40.65], [-4.92, 0.42, 41.05], [-8.74, 3.0, 40.44], [-3.63, 1.56, 39.02], [-7.58, 4.37, 38.45], [-6.1, 2.18, 38.31], [-4.25, -0.63, 37.8], [-7.79, 1.59, 36.52], [-3.01, 0.63, 35.97], [-7.36, 4.09, 35.92], [-5.49, 1.24, 35.36], [-9.04, 3.48, 34.1], [-7.17, 0.66, 33.5], [-2.82, 0.37, 33.48], [-6.76, 3.14, 32.96], [-4.49, -0.23, 31.64], [-8.46, 2.62, 31.2], [-6.99, 0.42, 31.01], [-2.13, -0.63, 30.59]], "relaxed_positions_A": [[-10.16, 1.14, 6.95], [-4.35, -1.3, 6.98], [-5.81, -0.08, 7.21], [-10.16, 2.72, 7.79], [-5.81, -2.91, 8.81], [-5.8, -0.05, 9.03], [-4.35, -0.09, 10.0], [-5.8, -2.81, 10.69], [-4.35, -1.64, 10.78], [-10.16, 1.45, 10.89], [-5.81, -2.97, 12.63], [-8.71, 0.11, 12.76], [-10.16, 1.28, 12.8], [-5.81, -1.45, 13.57], [-4.35, -1.5, 14.55], [-10.16, 1.41, 14.66], [-11.61, 1.36, 15.64], [-4.35, -1.37, 16.41], [-5.81, -0.2, 16.45], [-8.71, 2.88, 16.58], [-4.35, -1.55, 18.34], [-10.16, 1.53, 18.46], [-5.81, -2.9, 18.51], [-4.35, -0.02, 19.27], [-5.81, -0.07, 20.26], [-5.81, -2.78, 20.36], [-10.16, 2.78, 21.35], [-11.61, 0.05, 22.11], [-10.16, 1.23, 22.16], [-4.35, -1.3, 22.28], [-5.81, -0.13, 24.04], [-8.71, 2.96, 24.14], [-4.35, -1.47, 24.22], [-11.62, 1.42, 24.95], [-10.16, 1.38, 25.91], [-4.35, -1.39, 26.1], [-2.91, -1.4, 27.12], [-10.16, 1.41, 27.73], [-8.7, 2.64, 28.0], [-8.71, 0.19, 27.95], [-7.26, 1.14, 6.95], [-7.26, 4.31, 6.98], [-2.9, -0.08, 7.21], [-7.26, 2.72, 7.79], [-8.71, 2.7, 8.81], [-2.9, -0.05, 9.03], [-1.45, -0.09, 10.0], [-8.71, 2.8, 10.69], [-7.26, 3.97, 10.78], [-7.26, 1.45, 10.89], [-8.71, 2.64, 12.63], [-5.81, 0.11, 12.76], [-7.26, 1.28, 12.8], [-2.9, -1.45, 13.57], [-7.26, 4.11, 14.55], [-7.26, 1.41, 14.66], [-8.71, 1.36, 15.64], [-7.26, 4.23, 16.41], [-2.9, -0.2, 16.45], [-5.81, 2.88, 16.58], [-7.26, 4.06, 18.34], [-7.26, 1.53, 18.46], [-8.71, 2.71, 18.51], [-1.45, -0.02, 19.27], [-2.9, -0.07, 20.26], [-8.71, 2.83, 20.36], [-7.26, 2.78, 21.35], [-8.71, 0.05, 22.11], [-7.26, 1.23, 22.16], [-7.26, 4.31, 22.28], [-2.91, -0.13, 24.03], [-5.81, 2.97, 24.15], [-7.26, 4.14, 24.22], [-8.71, 1.41, 24.94], [-7.26, 1.39, 25.91], [-7.27, 4.22, 26.1], [-5.81, 4.2, 27.09], [-7.25, 1.39, 27.74], [-5.81, 2.64, 27.94], [-5.79, 0.18, 27.95], [-4.35, 1.14, 6.95], [-13.06, -1.3, 6.98], [-5.81, 5.53, 7.21], [-4.35, 2.72, 7.79], [-5.81, 2.7, 8.81], [-5.8, 5.56, 9.03], [-13.06, -0.09, 10.0], [-5.8, 2.8, 10.69], [-4.35, 3.97, 10.78], [-4.35, 1.45, 10.89], [-5.81, 2.64, 12.63], [-2.9, 0.11, 12.76], [-4.35, 1.28, 12.8], [-5.81, 4.16, 13.57], [-4.35, 4.11, 14.55], [-4.35, 1.41, 14.66], [-5.81, 1.36, 15.64], [-13.06, -1.37, 16.41], [-5.81, 5.41, 16.45], [-11.61, -2.73, 16.58], [-4.35, 4.06, 18.34], [-4.35, 1.53, 18.46], [-5.81, 2.71, 18.51], [-13.06, -0.02, 19.27], [-5.81, 5.54, 20.26], [-5.81, 2.83, 20.36], [-4.35, 2.78, 21.35], [-5.81, 0.05, 22.11], [-4.35, 1.23, 22.16], [-13.06, -1.3, 22.28], [-5.8, 5.48, 24.04], [-11.62, -2.63, 24.14], [-4.35, 4.14, 24.23], [-5.82, 1.42, 24.93], [-4.36, 1.38, 25.89], [-13.05, -1.37, 26.11], [-11.61, -1.39, 27.14], [-4.36, 1.41, 27.72], [-2.9, 2.63, 27.93], [-2.92, 0.19, 27.92], [-1.45, 1.14, 6.95], [-10.16, -1.3, 6.98], [-11.61, -0.08, 7.21], [-10.16, -2.89, 7.79], [-2.9, 2.7, 8.81], [-11.61, -0.05, 9.03], [-10.16, -0.09, 10.0], [-2.9, 2.8, 10.69], [-10.16, -1.64, 10.78], [-10.16, -4.16, 10.89], [-2.9, 2.64, 12.63], [-8.71, -5.5, 12.76], [-1.45, 1.28, 12.8], [-11.61, -1.45, 13.57], [-10.16, -1.5, 14.55], [-10.16, -4.2, 14.66], [-2.9, 1.36, 15.64], [-10.16, -1.37, 16.41], [-11.61, -0.2, 16.45], [-8.71, -2.73, 16.58], [-10.16, -1.55, 18.34], [-10.16, -4.08, 18.46], [-2.9, 2.71, 18.51], [-10.16, -0.02, 19.27], [-11.61, -0.07, 20.26], [-11.61, -2.78, 20.36], [-10.16, -2.83, 21.35], [-2.9, 0.05, 22.11], [-1.45, 1.23, 22.16], [-10.16, -1.3, 22.28], [-11.61, -0.12, 24.04], [-8.71, -2.64, 24.16], [-10.16, -1.47, 24.23], [-2.91, 1.42, 24.92], [-1.46, 1.38, 25.88], [-10.17, -1.36, 26.11], [-8.72, -1.38, 27.11], [-1.47, 1.41, 27.68], [-8.74, -2.98, 27.9], [-8.74, -5.45, 27.92], [-7.26, -4.47, 6.95], [-7.26, -1.3, 6.98], [-8.71, -0.08, 7.21], [-7.26, -2.89, 7.79], [-8.71, -2.91, 8.81], [-8.71, -0.05, 9.03], [-7.26, -0.09, 10.0], [-8.71, -2.81, 10.69], [-7.26, -1.64, 10.78], [-7.26, -4.16, 10.89], [-8.71, -2.97, 12.63], [-11.61, 0.11, 12.76], [-7.26, -4.33, 12.8], [-8.71, -1.45, 13.57], [-7.26, -1.5, 14.55], [-7.26, -4.2, 14.66], [-8.71, -4.25, 15.64], [-7.26, -1.37, 16.41], [-8.71, -0.2, 16.45], [-5.81, -2.73, 16.58], [-7.26, -1.55, 18.34], [-7.26, -4.08, 18.46], [-8.71, -2.9, 18.51], [-7.26, -0.02, 19.27], [-8.71, -0.07, 20.26], [-8.71, -2.78, 20.36], [-7.26, -2.83, 21.35], [-8.71, -5.56, 22.11], [-7.26, -4.38, 22.16], [-7.26, -1.3, 22.28], [-8.71, -0.12, 24.04], [-5.81, -2.64, 24.16], [-7.26, -1.47, 24.22], [-8.7, -4.2, 24.94], [-7.26, -4.25, 25.92], [-7.27, -1.36, 26.1], [-5.81, -1.39, 27.09], [-7.28, -4.2, 27.77], [-5.82, -2.98, 27.88], [-11.6, 0.18, 28.03], [-8.22, -3.97, 40.99], [-12.1, -1.29, 40.69], [-10.71, -3.32, 41.1], [-5.82, 4.87, 40.49], [-9.41, -2.17, 39.07], [-13.36, 0.64, 38.5], [-11.89, -1.56, 38.36], [-1.33, 1.25, 37.84], [-4.86, 3.46, 36.57], [-8.79, -3.1, 36.02], [-13.15, 0.35, 35.97], [-11.27, -2.5, 35.42], [-6.1, 5.36, 34.13], [-4.23, 2.5, 33.57], [-8.59, -3.37, 33.53], [-12.52, -0.6, 33.03], [-10.28, -3.93, 31.69], [-5.52, 4.47, 31.29], [-4.06, 2.28, 31.06], [-7.89, -4.37, 30.65], [-5.32, -2.1, 40.99], [-9.2, 0.58, 40.69], [-7.81, -1.45, 41.1], [-11.63, 1.13, 40.49], [-6.51, -0.3, 39.07], [-10.46, 2.51, 38.5], [-8.99, 0.31, 38.36], [-7.13, -2.49, 37.84], [-10.67, -0.28, 36.57], [-5.89, -1.24, 36.02], [-10.25, 2.22, 35.97], [-8.36, -0.63, 35.42], [-11.91, 1.61, 34.13], [-10.03, -1.24, 33.57], [-5.69, -1.5, 33.52], [-9.62, 1.27, 33.01], [-7.38, -2.05, 31.68], [-11.32, 0.71, 31.28], [-9.86, -1.46, 31.06], [-5.01, -2.54, 30.69], [-2.41, -0.23, 40.99], [-6.3, 2.45, 40.69], [-4.9, 0.42, 41.1], [-8.72, 3.0, 40.49], [-3.61, 1.57, 39.07], [-7.56, 4.38, 38.5], [-6.08, 2.18, 38.36], [-4.23, -0.62, 37.84], [-7.76, 1.59, 36.57], [-2.99, 0.63, 36.02], [-7.34, 4.09, 35.97], [-5.46, 1.24, 35.42], [-9.01, 3.48, 34.13], [-7.13, 0.64, 33.57], [-2.79, 0.37, 33.53], [-6.72, 3.14, 33.02], [-4.48, -0.2, 31.66], [-8.43, 2.62, 31.25], [-6.96, 0.42, 31.06], [-2.08, -0.64, 30.67]], "largest_force_eV_per_A": 0.056}, "notes_on_the_results": {"warnings": ["TaP has few states at its Fermi level, which its faces, strain or doping can therefore move, and it's calculated without spin–orbit coupling."]}, "run_times": ["structure search with the learned potential PET-MAD and D3 (260 atoms): 865 s on 16 vCPUs (AMD EPYC).", "r²SCAN+rVV10 potentials and edges of a bulk crystal in our DFT code (10 atoms): 5 s on 16 vCPUs (Intel Xeon).", "HSE06 band edges of a bulk crystal in our DFT code (10 atoms): 27 s on 16 vCPUs (Intel Xeon).", "r²SCAN+rVV10 relaxation of a slab in our DFT code, 3 runs (60 to 260 atoms): 67 to 322 s each on 16 vCPUs (AMD EPYC).", "r²SCAN+rVV10 single point of a slab in our DFT code, 2 runs (200 to 260 atoms): 266 to 463 s each on 60 vCPUs (Intel Xeon).", "r²SCAN+rVV10 single point of a slab in our DFT code (60 atoms): 76 s on 16 vCPUs (AMD EPYC)."]}